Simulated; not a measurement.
{"material": "Ia-3 Pr₂O₃(110) on P-4m2 InGaP₂(112) [zincblende (110)]", "family": "junctions of semiconductors and insulators", "design": {"substrate": "InGaP2", "film": "Pr2O3 Ia-3", "fit": 1}, "method": "One abrupt interface between two stoichiometric slabs in vacuum, at 0 K, with the film strained to the substrate. Indices are on the axes of each space group's standard setting. Each crystal was relaxed beforehand in r²SCAN+rVV10 in VASP. The learned potential PET-MAD ranked its faces and endings, and with D3 chose the arrangement, and but for magnetic metals and some other magnets set the film's thinning and inner displacements and each slab's far face, which DFT holds as they are. r²SCAN+rVV10 in our DFT code (PAW, 480 eV, dipole correction) relaxed up to 6 Å on each side of the interface, and the same atoms of each slab alone, for up to three pairs of endings. The values are those of the pair with the highest work of separation less the cost of its two cuts, which is the potential's less what the bare slabs gain in DFT. Band edges are those of the unstrained bulk crystals in HSE06, plus any spin–orbit shift from r²SCAN in VASP, lined up by the atoms' potentials in each slab's middle, and followed to the interface along any field there.", "check_against_measurements": {"summary": "The valence offsets were compared with published measurements on 103 pairs, whatever face was measured, and the conduction offsets on 40, many of them derived from measured gaps. They were 0.91 and 0.93 eV off (root mean square). Half of the valence offsets were within 0.38 eV, but 19 missed by over 1 eV, and the worst by 3.9 eV. Sorted afterwards, those with a face that is said to be made neutral by a partly filled plane, or with a warning of a field, did no better than predicting no change, and those with a gap of over 6 eV were about 1.2 eV off. The work and the dipole are unchecked. About a fifth of the library was added after this comparison: most of its magnets, ordered alloys and semimetals, every crystal of over 24 atoms, and those with Pr, Nd or a noble gas.", "properties": {"valence offset": {"bar": "missed, with a mean error in a change of 0.92 eV, against a bar of 0.35 and 1.76 for predicting no change", "least_change_taken_as_resolved": "0.95 eV"}, "conduction offset": {"bar": "missed, with a mean error in a change of 0.70 eV, against a bar of 0.35 and 1.42 for predicting no change", "least_change_taken_as_resolved": "0.95 eV"}}}, "warnings": ["The 4f electrons of Pr are held in the core, as for a trivalent atom, by pslibrary's PAW files with an added f projector that was set by agreement with VASP.", "InGaP₂ is a small ordered cell, which stands for a crystal whose mixed atoms are usually disordered. Its gap and band edges may differ from a random one's by a few tenths of an eV.", "Only those faces of Pr₂O₃ that have small cells were tried, so it may have one of lower energy.", "In real Pr₂O₃, 4f levels can lie inside this gap, which may then be narrower by over 1 eV, with a higher valence edge, and neither code has them.", "Nothing tests how far the two crystals would react in time, or whether this interface could be grown. Other faces, endings or oxygen contents can give very different values."], "substrate": {"formula": "InGaP2", "space_group": "P-4m2", "lattice_lengths_A": [3.985, 3.985, 5.709], "face": "(112)", "cells_in_the_ending": 1, "outer_planes_before_relaxing": "InGaP₂, InGaP₂ at 2.1 Å", "on_the_relaxed_bare_face": "each element's outermost atom lies at a depth of 0.0 Å for P, 0.7 Å for In and 0.8 Å for Ga", "hse06_gap_eV": 1.78, "r2scan_rvv10_gap_without_spin_orbit_coupling_eV": 1.39, "spin_orbit_coupling_included": true, "bare_ionisation_energy_eV": 5.56, "bare_electron_affinity_eV": 3.78}, "film": {"formula": "Pr2O3", "space_group": "Ia-3", "lattice_lengths_A": [11.216, 11.216, 11.216], "face": "(110)", "cells_in_the_ending": 1, "outer_planes_before_relaxing": "Pr₃O₃, PrO₃ at 0.4 Å, PrO₃ at 2.0 Å, Pr₃O₂ at 2.3 Å", "on_the_relaxed_bare_face": "each element's outermost atom lies at a depth of 0.0 Å for O and 0.0 Å for Pr", "note": "The lattice lengths are the unstrained crystal's, and the bare levels the strained film's.", "hse06_gap_eV": 5.04, "r2scan_rvv10_gap_without_spin_orbit_coupling_eV": 4.01, "spin_orbit_coupling_included": true, "bare_ionisation_energy_eV": 5.39, "bare_electron_affinity_eV": 0.35}, "fit": "1 cell of Pr₂O₃(110) on 2 of InGaP₂(112), with [1-1-1] along [20-1], in 90.4 Å² and 188 atoms; the film is strained by +1.1% and +0.5% in the plane and −0.8% along its normal", "values": {"valence_offset_eV": -2.42, "conduction_offset_eV": 0.85, "work_of_separation_J_per_m2": 1.47, "shortest_distance_across_A": 1.91, "interface_dipole_eV": -2.59, "alignment": "straddling (type I), with the lower conduction edge in InGaP₂ and the higher valence edge in InGaP₂"}, "standard_errors": {}, "definitions": {"valence_offset_eV": "The film's valence edge less the substrate's.", "conduction_offset_eV": "The film's conduction edge less the substrate's.", "work_of_separation_J_per_m2": "The energy to part the interface into two relaxed slabs, with the film still strained.", "shortest_distance_across_A": "The shortest distance between an atom of the substrate and one of the film.", "interface_dipole_eV": "How far joining raises the film's levels against the substrate's, from where a common vacuum level puts them."}, "search": ["the learned potential PET-MAD, with D3's dispersion, relaxed 64 placings of 2 pairs of endings, and has a work of separation of 1.35 J/m² for this one", "InGaP₂ ends, before relaxing and in one cell of its face, in InGaP₂, InGaP₂ at 2.1 Å", "Pr₂O₃ ends, before relaxing and in one cell of its face, in Pr₃O₃, PrO₃ at 0.4 Å, PrO₃ at 2.0 Å, Pr₃O₂ at 2.3 Å", "InGaP₂'s indices are on its ordered cell's axes, and its (112) is the (110) face of its parent zincblende", "the potential has no spin, and was given La in place of Pr"], "other_endings": ["in the same DFT with Pr₂O₃ ending in PrO₃, Pr₃O₂ at 0.4 Å, O at 0.6 Å, Pr₃O₃ at 2.2 Å, which ranks 0.11 J/m² behind: valence offset −2.17 eV, conduction offset +1.09 eV, dipole −2.16 eV and work of separation 1.36 J/m², with a bare ionisation energy of 5.58 eV for Pr₂O₃ and O–Ga nearest across (its joined cell's furthest atom, of In, moved 0.61 Å)"], "bonding": "shortest distance across 1.91 Å (O–Ga, the film's atom first); contacts within 1.17 times their covalent radii and 0.7 Å of both atoms' shortest: O–Ga 2.2 per nm² at 1.91–1.93 Å, O–In 2.2 per nm² at 2.12–2.22 Å, Pr–P 5.5 per nm² at 2.87–3.61 Å", "structure": {"cell_A": [[5.635, 8.022, 0.0], [-5.635, 8.022, 0.0], [0.0, 0.0, 53.76]], "symbols": "P In Ga P P In Ga P P In Ga P P In Ga P P In Ga P P In Ga P P In Ga P P In Ga P P In Ga P P In Ga P P In Ga P P In Ga P P In Ga P P In Ga P P In Ga P P In Ga P P In Ga P P In Ga P P In Ga P P In Ga P P In Ga P P In Ga P O Pr O O Pr Pr O O Pr O Pr O O O Pr Pr O O O Pr O Pr O O Pr Pr O O Pr O Pr O O O Pr Pr O O O Pr O Pr O O Pr Pr O O Pr O Pr O O O Pr Pr O O O Pr O Pr O O Pr Pr O O Pr O Pr O O O Pr Pr O O O Pr O Pr O O Pr Pr O O Pr O Pr O O O Pr Pr O O O Pr", "substrate_atoms": 88, "positions_from_the_learned_potential_A": [[-1.46, 9.68, 6.72], [-0.38, 3.82, 7.38], [-0.4, 7.75, 7.45], [3.95, 5.89, 6.88], [1.4, 7.71, 8.94], [-2.82, 9.8, 8.9], [2.81, 5.79, 8.97], [1.41, 3.87, 9.12], [-1.42, 13.75, 10.92], [-0.02, 7.84, 11.05], [-0.02, 3.8, 11.04], [-1.45, 9.91, 11.07], [1.41, 3.74, 12.94], [2.82, 5.83, 13.02], [-2.82, 9.84, 13.02], [1.41, 7.92, 13.11], [-1.41, 9.78, 14.94], [-0.0, 3.85, 15.03], [-0.0, 7.86, 15.03], [-1.41, 13.97, 15.11], [1.41, 7.8, 16.95], [-2.82, 9.9, 17.03], [2.82, 5.89, 17.03], [1.41, 3.97, 17.12], [-1.41, 13.85, 18.95], [0.0, 7.92, 19.04], [-0.0, 3.91, 19.04], [-1.41, 10.01, 19.12], [1.41, 3.85, 20.96], [2.82, 5.94, 21.04], [-2.82, 9.95, 21.04], [-4.23, 8.03, 21.13], [-1.42, 9.88, 22.96], [0.04, 3.93, 23.09], [0.0, 7.97, 23.04], [4.23, 6.04, 23.12], [1.41, 7.86, 24.98], [-2.72, 10.02, 25.11], [2.79, 5.93, 25.0], [1.38, 4.03, 25.27], [4.1, 5.84, 26.94], [5.42, 7.91, 26.85], [-0.33, 4.03, 27.04], [-1.24, 10.14, 27.18], [4.18, 9.68, 6.72], [-0.38, 11.84, 7.38], [5.23, 7.75, 7.45], [-1.68, 5.89, 6.88], [-4.23, 7.71, 8.94], [2.82, 9.8, 8.9], [-2.83, 5.79, 8.97], [1.41, 11.9, 9.12], [-1.42, 5.73, 10.92], [-0.02, 15.86, 11.05], [-0.02, 11.82, 11.04], [4.18, 9.91, 11.07], [1.41, 11.76, 12.94], [-2.82, 5.83, 13.02], [2.82, 9.84, 13.02], [-4.23, 7.92, 13.11], [4.23, 9.78, 14.94], [0.0, 11.88, 15.03], [-0.0, 15.89, 15.03], [-1.41, 5.95, 15.11], [-4.23, 7.8, 16.95], [2.82, 9.9, 17.03], [-2.82, 5.89, 17.03], [1.41, 11.99, 17.12], [-1.41, 5.83, 18.95], [-0.0, 15.94, 19.04], [-0.0, 11.93, 19.04], [4.23, 10.01, 19.12], [1.41, 11.87, 20.96], [-2.82, 5.94, 21.04], [2.82, 9.95, 21.04], [1.41, 8.03, 21.13], [4.23, 9.88, 22.94], [-0.0, 11.97, 23.04], [0.0, 16.0, 23.04], [-1.37, 6.04, 23.09], [-4.19, 7.93, 24.96], [2.82, 9.97, 25.01], [-2.81, 6.0, 24.94], [1.46, 12.1, 25.09], [-1.64, 5.91, 26.95], [-0.18, 7.91, 26.96], [0.0, 12.11, 26.95], [4.16, 10.04, 27.13], [0.74, 14.18, 47.04], [-0.55, 3.74, 46.99], [0.92, 1.95, 46.98], [0.16, 10.19, 46.83], [5.06, 8.04, 46.77], [-0.6, 8.08, 46.77], [-1.5, 5.91, 46.75], [3.49, 6.3, 46.51], [-0.64, 12.39, 46.59], [3.67, 10.14, 46.43], [-3.39, 6.22, 45.25], [0.88, 7.86, 45.08], [0.5, 4.1, 45.0], [-2.04, 8.33, 45.04], [-3.73, 10.06, 44.87], [1.85, 10.1, 44.96], [-2.09, 11.82, 44.77], [-5.1, 7.97, 44.74], [0.89, 12.3, 44.77], [2.2, 5.85, 44.66], [3.51, 10.15, 43.17], [-0.66, 7.84, 43.07], [-2.23, 5.9, 43.11], [3.85, 6.21, 42.95], [-0.64, 12.09, 42.87], [-0.66, 4.05, 42.87], [0.48, 9.94, 42.81], [0.9, 2.2, 42.67], [4.97, 8.3, 42.67], [0.78, 6.02, 42.58], [2.17, 10.31, 41.1], [-2.27, 11.86, 41.05], [-1.83, 8.16, 41.03], [0.78, 12.4, 40.93], [-3.16, 6.05, 40.87], [2.49, 6.05, 40.88], [-4.86, 7.76, 40.82], [-1.82, 3.98, 40.73], [3.38, 8.3, 40.71], [-3.5, 9.83, 40.65], [0.78, 6.16, 39.22], [-0.7, 11.84, 39.14], [0.89, 9.92, 39.13], [0.46, 2.22, 39.02], [-0.67, 8.08, 38.91], [4.97, 8.07, 38.91], [3.83, 5.92, 38.81], [-2.23, 6.24, 38.7], [-0.64, 4.32, 38.68], [-2.12, 10.0, 38.6], [2.16, 6.33, 37.17], [-4.71, 7.86, 37.11], [0.49, 12.18, 37.1], [3.52, 8.4, 37.0], [1.83, 10.11, 36.95], [-3.82, 10.11, 36.94], [-2.11, 3.77, 36.89], [0.49, 7.99, 36.8], [0.93, 4.29, 36.78], [-3.5, 5.84, 36.72], [-2.11, 10.16, 35.29], [4.96, 7.84, 35.2], [3.4, 5.91, 35.19], [-1.8, 6.22, 35.08], [-0.67, 4.07, 34.98], [-0.67, 12.09, 34.98], [0.46, 1.92, 34.87], [0.9, 10.25, 34.77], [-0.66, 8.31, 34.75], [0.77, 14.02, 34.66], [-3.49, 10.3, 33.13], [-2.23, 3.83, 33.11], [3.82, 8.17, 33.12], [0.77, 4.35, 32.99], [2.44, 6.07, 33.01], [-3.17, 6.07, 32.99], [0.79, 7.78, 32.93], [-1.8, 12.02, 32.86], [-2.25, 8.27, 32.85], [2.14, 9.85, 32.77], [0.75, 14.12, 31.28], [-0.71, 3.79, 31.16], [0.78, 1.89, 31.18], [0.49, 10.2, 31.01], [4.92, 8.06, 30.95], [-0.71, 8.04, 30.97], [-1.78, 5.87, 30.94], [3.27, 6.35, 30.79], [-0.74, 12.26, 30.76], [3.41, 10.0, 30.66], [-3.48, 6.27, 29.3], [0.87, 7.85, 28.92], [0.35, 4.09, 28.83], [-2.47, 8.33, 29.65], [-3.81, 10.0, 28.97], [1.78, 10.04, 29.03], [-2.68, 11.78, 29.81], [-5.11, 7.9, 28.85], [0.9, 12.21, 28.65], [2.03, 5.73, 28.97]], "relaxed_positions_A": [[-1.46, 9.68, 6.72], [-0.38, 3.82, 7.38], [-0.4, 7.75, 7.45], [3.95, 5.89, 6.88], [1.4, 7.71, 8.94], [-2.82, 9.8, 8.9], [2.81, 5.79, 8.97], [1.41, 3.87, 9.12], [-1.42, 13.75, 10.92], [-0.02, 7.84, 11.05], [-0.02, 3.8, 11.04], [-1.45, 9.91, 11.07], [1.41, 3.74, 12.94], [2.82, 5.83, 13.02], [-2.82, 9.84, 13.02], [1.41, 7.92, 13.11], [-1.41, 9.78, 14.94], [0.0, 3.85, 15.03], [0.0, 7.86, 15.03], [-1.41, 13.97, 15.11], [1.41, 7.8, 16.95], [-2.82, 9.9, 17.03], [2.82, 5.89, 17.03], [1.41, 3.97, 17.12], [-1.41, 13.85, 18.95], [0.0, 7.92, 19.04], [0.0, 3.91, 19.04], [-1.41, 10.01, 19.12], [1.41, 3.85, 20.96], [2.82, 5.94, 21.04], [-2.82, 9.95, 21.04], [-4.23, 8.03, 21.13], [-1.42, 9.88, 22.96], [0.02, 3.93, 23.09], [0.0, 7.96, 23.06], [4.22, 6.04, 23.13], [1.38, 7.86, 25.01], [-2.74, 10.02, 25.1], [2.76, 5.93, 25.0], [1.35, 4.03, 25.27], [4.07, 5.84, 26.95], [5.38, 7.93, 26.88], [-0.33, 4.03, 27.07], [-1.29, 10.16, 27.19], [4.18, 9.68, 6.72], [-0.38, 11.84, 7.38], [5.23, 7.75, 7.45], [-1.68, 5.89, 6.88], [-4.23, 7.71, 8.94], [2.82, 9.8, 8.9], [-2.83, 5.79, 8.97], [1.41, 11.9, 9.12], [-1.42, 5.73, 10.92], [-0.02, 15.86, 11.05], [-0.02, 11.82, 11.04], [4.18, 9.91, 11.07], [1.41, 11.76, 12.94], [-2.82, 5.83, 13.02], [2.82, 9.84, 13.02], [-4.23, 7.92, 13.11], [4.23, 9.78, 14.94], [0.0, 11.88, 15.03], [0.0, 15.89, 15.03], [-1.41, 5.95, 15.11], [-4.23, 7.8, 16.95], [2.82, 9.9, 17.03], [-2.82, 5.89, 17.03], [1.41, 11.99, 17.12], [-1.41, 5.83, 18.95], [0.0, 15.94, 19.04], [0.0, 11.93, 19.04], [4.23, 10.01, 19.12], [1.41, 11.87, 20.96], [-2.82, 5.94, 21.04], [2.82, 9.95, 21.04], [1.41, 8.03, 21.13], [4.22, 9.88, 22.95], [-0.01, 11.97, 23.04], [0.0, 16.0, 23.05], [-1.38, 6.04, 23.1], [-4.22, 7.93, 24.98], [2.79, 9.97, 25.01], [-2.83, 6.0, 24.96], [1.43, 12.11, 25.1], [-1.68, 5.9, 26.98], [-0.21, 7.91, 27.02], [-0.01, 12.11, 26.98], [4.11, 10.06, 27.15], [0.79, 14.19, 46.99], [-0.49, 3.75, 46.93], [0.98, 1.96, 46.92], [0.21, 10.19, 46.78], [5.12, 8.05, 46.72], [-0.54, 8.08, 46.72], [-1.44, 5.91, 46.7], [3.55, 6.31, 46.45], [-0.58, 12.4, 46.54], [3.72, 10.15, 46.38], [-3.33, 6.23, 45.2], [0.94, 7.87, 45.03], [0.56, 4.11, 44.95], [-1.98, 8.34, 44.99], [-3.67, 10.07, 44.81], [1.9, 10.11, 44.91], [-2.04, 11.82, 44.72], [-5.04, 7.98, 44.69], [0.95, 12.31, 44.72], [2.26, 5.86, 44.6], [3.57, 10.16, 43.12], [-0.6, 7.85, 43.01], [-2.17, 5.91, 43.05], [3.91, 6.22, 42.9], [-0.58, 12.09, 42.82], [-0.6, 4.06, 42.81], [0.54, 9.95, 42.76], [0.96, 2.21, 42.61], [5.03, 8.3, 42.62], [0.84, 6.03, 42.52], [2.23, 10.32, 41.05], [-2.21, 11.87, 40.99], [-1.77, 8.17, 40.97], [0.84, 12.4, 40.88], [-3.11, 6.05, 40.82], [2.55, 6.06, 40.83], [-4.8, 7.76, 40.77], [-1.76, 3.98, 40.67], [3.44, 8.3, 40.66], [-3.44, 9.84, 40.59], [0.84, 6.16, 39.17], [-0.64, 11.84, 39.09], [0.95, 9.92, 39.07], [0.52, 2.22, 38.96], [-0.61, 8.09, 38.86], [5.03, 8.08, 38.86], [3.89, 5.92, 38.76], [-2.17, 6.25, 38.64], [-0.58, 4.33, 38.63], [-2.06, 10.01, 38.55], [2.22, 6.33, 37.12], [-4.65, 7.87, 37.05], [0.54, 12.19, 37.05], [3.58, 8.41, 36.95], [1.89, 10.12, 36.9], [-3.76, 10.11, 36.88], [-2.05, 3.77, 36.84], [0.55, 8.0, 36.74], [0.99, 4.3, 36.72], [-3.45, 5.85, 36.67], [-2.05, 10.17, 35.24], [5.02, 7.85, 35.15], [3.46, 5.92, 35.14], [-1.74, 6.23, 35.03], [-0.61, 4.08, 34.92], [-0.61, 12.1, 34.92], [0.52, 1.93, 34.82], [0.96, 10.26, 34.71], [-0.6, 8.32, 34.7], [0.83, 14.03, 34.61], [-3.43, 10.34, 33.11], [-2.19, 3.82, 33.09], [3.87, 8.18, 33.1], [0.82, 4.38, 32.96], [2.52, 6.07, 32.98], [-3.09, 6.07, 32.97], [0.84, 7.76, 32.92], [-1.73, 12.02, 32.83], [-2.2, 8.28, 32.82], [2.19, 9.82, 32.74], [0.8, 14.14, 31.29], [-0.66, 3.77, 31.17], [0.83, 1.88, 31.2], [0.51, 10.2, 31.03], [4.98, 8.06, 30.95], [-0.67, 8.03, 30.97], [-1.72, 5.86, 30.92], [3.34, 6.36, 30.77], [-0.69, 12.28, 30.75], [3.46, 9.99, 30.64], [-3.46, 6.3, 29.33], [0.89, 7.86, 28.95], [0.37, 4.08, 28.84], [-2.42, 8.34, 29.63], [-3.78, 10.01, 29.0], [1.8, 10.04, 29.05], [-2.68, 11.79, 29.87], [-5.1, 7.91, 28.85], [0.9, 12.21, 28.68], [2.06, 5.72, 29.0]], "largest_force_eV_per_A": 0.077}, "run_times": ["structure search with the learned potential PET-MAD and D3 (188 atoms): 750 s on 16 vCPUs (AMD EPYC).", "r²SCAN+rVV10 potentials and edges of a bulk crystal in our DFT code, 2 runs (4 to 40 atoms): 5 to 12 s each on 16 vCPUs (AMD EPYC).", "HSE06 band edges of a bulk crystal in our DFT code (4 atoms): 8 s on 16 vCPUs (AMD EPYC).", "HSE06 band edges of a bulk crystal in our DFT code (40 atoms): 119 s on 60 vCPUs (AMD EPYC).", "r²SCAN+rVV10 relaxation of a slab in our DFT code, 5 runs (88 to 188 atoms): 128 to 796 s each on 16 vCPUs (AMD EPYC, Intel Xeon).", "r²SCAN+rVV10 single point of a slab in our DFT code, 5 runs (88 to 188 atoms): 23 to 253 s each on 16 vCPUs (AMD EPYC, Intel Xeon)."]}